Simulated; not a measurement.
{"series": "Wet etching by F⁻ with NH₄⁺, with 3 further water molecules: SiF₃ bound to another Si through O", "what_changes": "the group that leaves", "about": "These values are gathered from the members' own records, and the series may have further members that aren't given here. A pair of members is compared in the methods that have both. The methods disagree on it if two put it in opposite orders, each by more than any stated margin, and it's otherwise too close to tell if one is within that margin. Signs are counted likewise. A percentage is null where the mean size is within the margin. Agreement between methods doesn't show that they're right.", "quantities": [{"quantity": "the free-energy barrier at 25 °C, in kJ/mol, as the largest rise from the separate reactants, their complex or an intermediate", "methods_and_checks": ["Each cluster is a free molecule, whose name gives the bond that breaks after a dash, or as atoms 1 and 2 of its SMILES, and one step's rate isn't a film's etch rate. The functionals' values are def2-TZVPD single points by PySCF 2.15.1, in SMD water unless another continuum is named, on B3LYP-D4's structures, which a learned potential proposed, and with B3LYP-D4's vibrations. Any CCSD(T) is Psi4 1.11's DLPNO, with MP2's correction to the basis limit and ωB97M-V's solvation. The separate reactants are the cluster alone, and the etchant with its waters, each at 1 mol/L but for water, which is pure. Every method's barrier is along the path whose top is the lowest found by ωB97M-V, though it may start from a minimum beside that path, and every method's highest free energy is on that same path, which needn't be the lowest by the other methods. These calculations missed their check against measurements. ωB97M-V's barriers are 13 kJ/mol (17%) off on average for molecules in water, and order 49 of 53 clearly different pairs rightly, but its differences are about as far off as the measured ones are large. Against films' etch rates it's 27 kJ/mol (30%) off for Si, Ge and their compounds, and 44 (54%) too low for metals' oxides. It orders only 24 of 35 clear pairs of films rightly, and wrongly makes nitride faster than silica in dilute HF, and Ge slower than Si in H₂O₂.", "The etchant's parts start together, and the cost of bringing them together from a dilute bath is left out."], "members": [{"member": "SiF₃–OSiH₃", "note": "Associative. Its zero leaves out the coming together of F⁻ and NH₄⁺ from a dilute bath, whose free energy is −6 kJ/mol by ωB97M-V at 1 mol/L, from three waters round each.", "ωB97M-V": 36.4, "PBE0-D3(BJ)": 35.4, "r²SCAN-D4": 31.1, "LC-ωPBE-D3(BJ)": 39.0, "CCSD(T)": 49.6, "ωB97M-V in C-PCM": 39.0}, {"member": "SiF₃–OSi(OH)₃", "note": "Associative. Its zero leaves out the coming together of F⁻ and NH₄⁺ from a dilute bath, whose free energy is −6 kJ/mol by ωB97M-V at 1 mol/L, from three waters round each.", "ωB97M-V": 39.2, "PBE0-D3(BJ)": 42.5, "r²SCAN-D4": 31.3, "LC-ωPBE-D3(BJ)": 36.4, "ωB97M-V in C-PCM": 44.0}], "agreement": {"margin": 4.0, "all methods": {"on_each_member's_sign": {"agree": 2, "disagree": 0}, "on_each_pair's_order": {"agree": 0, "disagree": 0, "too_close_to_tell": 1}}, "PBE0-D3(BJ) against ωB97M-V": {"on_each_member's_sign": {"agree": 2, "disagree": 0}, "on_each_pair's_order": {"agree": 0, "disagree": 0, "too_close_to_tell": 1}, "mean_difference": 1.15, "mean_absolute_difference_as_percent_of_the_mean_size": 5.7, "mean_absolute_difference_in_changes_between_members_as_percent_of_their_mean_size": null}, "r²SCAN-D4 against ωB97M-V": {"on_each_member's_sign": {"agree": 2, "disagree": 0}, "on_each_pair's_order": {"agree": 0, "disagree": 0, "too_close_to_tell": 1}, "mean_difference": -6.6, "mean_absolute_difference_as_percent_of_the_mean_size": 17.5, "mean_absolute_difference_in_changes_between_members_as_percent_of_their_mean_size": null}, "LC-ωPBE-D3(BJ) against ωB97M-V": {"on_each_member's_sign": {"agree": 2, "disagree": 0}, "on_each_pair's_order": {"agree": 0, "disagree": 0, "too_close_to_tell": 1}, "mean_difference": -0.1, "mean_absolute_difference_as_percent_of_the_mean_size": 7.1, "mean_absolute_difference_in_changes_between_members_as_percent_of_their_mean_size": null}, "ωB97M-V in C-PCM against ωB97M-V": {"on_each_member's_sign": {"agree": 2, "disagree": 0}, "on_each_pair's_order": {"agree": 0, "disagree": 0, "too_close_to_tell": 1}, "mean_difference": 3.7, "mean_absolute_difference_as_percent_of_the_mean_size": 9.8, "mean_absolute_difference_in_changes_between_members_as_percent_of_their_mean_size": null}}}, {"quantity": "the path's highest free energy above the separate reactants at 25 °C, in kJ/mol", "methods_and_checks": ["Each cluster is a free molecule, whose name gives the bond that breaks after a dash, or as atoms 1 and 2 of its SMILES, and one step's rate isn't a film's etch rate. The functionals' values are def2-TZVPD single points by PySCF 2.15.1, in SMD water unless another continuum is named, on B3LYP-D4's structures, which a learned potential proposed, and with B3LYP-D4's vibrations. Any CCSD(T) is Psi4 1.11's DLPNO, with MP2's correction to the basis limit and ωB97M-V's solvation. The separate reactants are the cluster alone, and the etchant with its waters, each at 1 mol/L but for water, which is pure. Every method's barrier is along the path whose top is the lowest found by ωB97M-V, though it may start from a minimum beside that path, and every method's highest free energy is on that same path, which needn't be the lowest by the other methods. These calculations missed their check against measurements. ωB97M-V's barriers are 13 kJ/mol (17%) off on average for molecules in water, and order 49 of 53 clearly different pairs rightly, but its differences are about as far off as the measured ones are large. Against films' etch rates it's 27 kJ/mol (30%) off for Si, Ge and their compounds, and 44 (54%) too low for metals' oxides. It orders only 24 of 35 clear pairs of films rightly, and wrongly makes nitride faster than silica in dilute HF, and Ge slower than Si in H₂O₂.", "The etchant's parts start together, and the cost of bringing them together from a dilute bath is left out."], "members": [{"member": "SiF₃–OSiH₃", "ωB97M-V": 35.6, "PBE0-D3(BJ)": 35.4, "r²SCAN-D4": 31.1, "LC-ωPBE-D3(BJ)": 39.0, "CCSD(T)": 40.6, "ωB97M-V in C-PCM": 35.9}, {"member": "SiF₃–OSi(OH)₃", "ωB97M-V": 22.4, "PBE0-D3(BJ)": 22.9, "r²SCAN-D4": 14.4, "LC-ωPBE-D3(BJ)": 29.5, "ωB97M-V in C-PCM": 17.3}], "agreement": {"margin": 4.0, "all methods": {"on_each_member's_sign": {"agree": 2, "disagree": 0}, "on_each_pair's_order": {"agree": 1, "disagree": 0}}, "PBE0-D3(BJ) against ωB97M-V": {"on_each_member's_sign": {"agree": 2, "disagree": 0}, "on_each_pair's_order": {"agree": 1, "disagree": 0}, "mean_difference": 0.15, "mean_absolute_difference_as_percent_of_the_mean_size": 1.2, "mean_absolute_difference_in_changes_between_members_as_percent_of_their_mean_size": 5.3}, "r²SCAN-D4 against ωB97M-V": {"on_each_member's_sign": {"agree": 2, "disagree": 0}, "on_each_pair's_order": {"agree": 1, "disagree": 0}, "mean_difference": -6.25, "mean_absolute_difference_as_percent_of_the_mean_size": 21.6, "mean_absolute_difference_in_changes_between_members_as_percent_of_their_mean_size": 26.5}, "LC-ωPBE-D3(BJ) against ωB97M-V": {"on_each_member's_sign": {"agree": 2, "disagree": 0}, "on_each_pair's_order": {"agree": 1, "disagree": 0}, "mean_difference": 5.25, "mean_absolute_difference_as_percent_of_the_mean_size": 18.1, "mean_absolute_difference_in_changes_between_members_as_percent_of_their_mean_size": 28.0}, "ωB97M-V in C-PCM against ωB97M-V": {"on_each_member's_sign": {"agree": 2, "disagree": 0}, "on_each_pair's_order": {"agree": 1, "disagree": 0}, "mean_difference": -2.4, "mean_absolute_difference_as_percent_of_the_mean_size": 9.3, "mean_absolute_difference_in_changes_between_members_as_percent_of_their_mean_size": 40.9}}}]}